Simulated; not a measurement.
{"formula": "Zn2PAt", "space_group": "I-42d", "property": "Bader charges", "method": {"name": "r²SCAN+rVV10, with Bader's analysis of the density", "program": "our DFT code", "known_error": "In our tests on over 100 crystals, our DFT code's and VASP's mean charges of an element differed by 0.01 e in the median, and by about 0.3 e at most, in perchlorates, where our DFT code's match a calculation with all the electrons."}, "notes": ["A Bader charge is not an oxidation state: in a salt it's usually smaller, and in an alloy it also counts how the atoms share the space.", "Our own script averages the atoms' charges, and gives any maximum of the density on a bond between two like atoms of a non-metal or metalloid to those atoms.", "The values leave out spin–orbit coupling.", "The remaining notes are on the crystal's structure and ground state.", "Nearly all the compounds of At from which the hull is built are copies of like elements' compounds, so a missing competing phase is likelier than usual.", "Spin–orbit coupling, left out unless a result names it, is strong in At. In our r²SCAN tests it raised four astatides' formation energies by 0.2 eV per At atom, lowered KAtF₄'s by as much, and narrowed the astatides' gaps by up to 0.9 eV.", "The gap in r²SCAN+rVV10 is typically 20 to 30% too narrow, by our tests.", "With spin–orbit coupling a gap in r²SCAN+rVV10 is usually too narrow, so it needn't be nearer the real one than the gap without."], "values": {"mean_charges_e": {"Zn": 0.64, "P": -0.86, "At": -0.41}, "mean_basin_volumes_Å3": {"Zn": 16.9, "P": 27.1, "At": 44.2}}, "structure": {"cell": {"a": 6.008, "c": 11.649}, "sites": [["Zn", "8d", 0.1526, 0.25, 0.125], ["P", "4a", 0, 0, 0], ["At", "4b", 0, 0, 0.5]], "relaxed_in": "r²SCAN+rVV10", "starting_structure": "a guess, made by putting other elements into another crystal's structure, with its cell estimated from like compounds, by learned potentials and a fit to DFT's volumes"}, "ground_state": {"method": "r²SCAN+rVV10", "program": "our DFT code", "energy_above_hull_meV_per_atom": 0, "magnetic_order": "none"}, "run_times": {"this_property": ["Our DFT code, r²SCAN+rVV10 single point with Bader charges (8 atoms, 200 k-points): 48 s on 4 vCPUs (Intel Xeon)."]}}